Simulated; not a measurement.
{"material": "Fm-3m CaF₂(110) on Fd-3m Ca₂Ta₂O₇(110)", "family": "junctions of semiconductors and insulators", "design": {"substrate": "Ca2Ta2O7", "film": "CaF2", "fit": 1}, "method": "One abrupt interface between two stoichiometric slabs in vacuum, at 0 K, with the film strained to the substrate. Indices are on the axes of each space group's standard setting. Each crystal was relaxed beforehand in r²SCAN+rVV10 in VASP. The learned potential PET-MAD ranked its faces and endings, and with D3 chose the arrangement, and but for magnetic metals and some other magnets set the film's thinning and inner displacements and each slab's far face, which DFT holds as they are. r²SCAN+rVV10 in our DFT code (PAW, 480 eV, dipole correction) relaxed up to 6 Å on each side of the interface, and the same atoms of each slab alone, for up to three pairs of endings. The values are those of the pair with the highest work of separation less the cost of its two cuts, which is the potential's less what the bare slabs gain in DFT. Band edges are those of the unstrained bulk crystals in HSE06, plus any spin–orbit shift from r²SCAN in VASP, lined up by the atoms' potentials in each slab's middle, and followed to the interface along any field there.", "check_against_measurements": {"summary": "The valence offsets were compared with published measurements on 103 pairs, whatever face was measured, and the conduction offsets on 40, many of them derived from measured gaps. They were 0.91 and 0.93 eV off (root mean square). Half of the valence offsets were within 0.38 eV, but 19 missed by over 1 eV, and the worst by 3.9 eV. Sorted afterwards, those with a face that is said to be made neutral by a partly filled plane, or with a warning of a field, did no better than predicting no change, and those with a gap of over 6 eV were about 1.2 eV off. The work and the dipole are unchecked. About a fifth of the library was added after this comparison: most of its magnets, ordered alloys and semimetals, every crystal of over 24 atoms, and those with Pr, Nd or a noble gas.", "properties": {"valence offset": {"bar": "missed, with a mean error in a change of 0.92 eV, against a bar of 0.35 and 1.76 for predicting no change", "least_change_taken_as_resolved": "0.95 eV"}, "conduction offset": {"bar": "missed, with a mean error in a change of 0.70 eV, against a bar of 0.35 and 1.42 for predicting no change", "least_change_taken_as_resolved": "0.95 eV"}}}, "known_limit": "Our DFT code often warns that a k-mesh, which is shifted off Γ, lacks the crystal's symmetry. For 107 bulk crystals with that warning, the HSE06 gaps were within 0.1 eV of VASP's. Its effect on the slabs is untested.", "warnings": ["Nothing tests how far the two crystals would react in time, or whether this interface could be grown. Other faces, endings or oxygen contents can give very different values."], "caution": "Some of these results are doubtful; see the notes after them.", "substrate": {"formula": "Ca2Ta2O7", "space_group": "Fd-3m", "lattice_lengths_A": [10.412, 10.412, 10.412], "face": "(110)", "cells_in_the_ending": 1, "outer_planes_before_relaxing": "O₂, CaTa at 0.4 Å, O₂ at 0.8 Å, Ca₂Ta₂O₆ at 2.3 Å (the cut goes through a plane of O₄, and leaves it partly filled, with O₂)", "on_the_relaxed_bare_face": "each element's outermost atom lies at a depth of 0.0 Å for O, 0.5 Å for Ca and 0.5 Å for Ta", "hse06_gap_eV": 3.71, "r2scan_rvv10_gap_without_spin_orbit_coupling_eV": 2.78, "spin_orbit_coupling_included": true, "bare_ionisation_energy_eV": 6.14, "bare_electron_affinity_eV": 2.43}, "film": {"formula": "CaF2", "space_group": "Fm-3m", "lattice_lengths_A": [5.427, 5.427, 5.427], "face": "(110)", "cells_in_the_ending": 1, "outer_planes_before_relaxing": "CaF₂, CaF₂ at 1.9 Å", "on_the_relaxed_bare_face": "each element's outermost atom lies at a depth of 0.0 Å for F and 0.2 Å for Ca", "note": "The lattice lengths are the unstrained crystal's, and the bare levels the strained film's.", "hse06_gap_eV": 9.49, "r2scan_rvv10_gap_without_spin_orbit_coupling_eV": 7.94, "spin_orbit_coupling_included": false, "bare_ionisation_energy_eV": 8.74, "bare_electron_affinity_eV": -0.75}, "fit": "4 cells of CaF₂(110) on 1 of Ca₂Ta₂O₇(110), with [1-10] along [1-10], in 76.7 Å² and 230 atoms; the film is strained by −4.1% and −4.1% in the plane and +3.7% along its normal", "values": {"valence_offset_eV": -3.57, "conduction_offset_eV": 2.21, "work_of_separation_J_per_m2": 1.03, "shortest_distance_across_A": 2.1, "interface_dipole_eV": -0.97, "alignment": "straddling (type I), with the lower conduction edge in Ca₂Ta₂O₇ and the higher valence edge in Ca₂Ta₂O₇"}, "standard_errors": {}, "definitions": {"valence_offset_eV": "The film's valence edge less the substrate's.", "conduction_offset_eV": "The film's conduction edge less the substrate's.", "work_of_separation_J_per_m2": "The energy to part the interface into two relaxed slabs, with the film still strained.", "shortest_distance_across_A": "The shortest distance between an atom of the substrate and one of the film.", "interface_dipole_eV": "How far joining raises the film's levels against the substrate's, from where a common vacuum level puts them."}, "search": ["the learned potential PET-MAD, with D3's dispersion, relaxed 32 placings, and has a work of separation of 1.11 J/m² for this one", "Ca₂Ta₂O₇ ends, before relaxing and in one cell of its face, in O₂, CaTa at 0.4 Å, O₂ at 0.8 Å, Ca₂Ta₂O₆ at 2.3 Å (the cut goes through a plane of O₄, and leaves it partly filled, with O₂)", "CaF₂ ends, before relaxing and in one cell of its face, in CaF₂, CaF₂ at 1.9 Å"], "other_endings": [], "bonding": "shortest distance across 2.10 Å (F–Ta, the film's atom first); contacts within 1.17 times their covalent radii and 0.7 Å of both atoms' shortest: F–Ta 2.6 per nm² at 2.10–2.30 Å, F–Ca 2.6 per nm² at 2.33–2.38 Å, Ca–O 5.2 per nm² at 2.36–2.49 Å", "structure": {"cell_A": [[7.362, 0.0, 0.0], [0.0, 10.412, 0.0], [0.0, 0.0, 51.84]], "symbols": "O O Ca Ta O O Ca Ca Ta Ta O O O O O O O O O O Ca Ca Ta Ta O O O O Ca Ca Ta Ta O O O O O O O O O O Ca Ca Ta Ta O O O O Ca Ca Ta Ta O O O O O O O O O O Ca Ca Ta Ta O O O O Ca Ca Ta Ta O O O O O O O O O O Ca Ca Ta Ta O O O O Ca Ca Ta Ta O O O O O O O O Ca Ta O O Ca F F Ca F F Ca F F Ca F F Ca F F Ca F F Ca F F Ca F F Ca F F Ca F F Ca F F Ca F F Ca F F Ca F F Ca F F Ca F F Ca F F Ca F F Ca F F Ca F F Ca F F Ca F F Ca F F Ca F F Ca F F Ca F F Ca F F Ca F F Ca F F Ca F F Ca F F Ca F F Ca F F Ca F F Ca F F Ca F F Ca F F Ca F F Ca F F Ca F F", "substrate_atoms": 110, "positions_from_the_learned_potential_A": [[5.86, 2.85, 6.6], [1.5, 2.85, 6.59], [3.67, 3.96, 7.1], [7.36, 3.8, 7.09], [1.37, 5.4, 7.35], [6.0, 5.41, 7.35], [1.88, 1.3, 8.71], [5.48, 1.3, 8.72], [1.76, 6.42, 8.9], [5.6, 6.42, 8.9], [3.68, 2.78, 8.86], [7.36, 0.31, 9.04], [0.0, 7.27, 8.82], [3.68, 6.17, 8.51], [7.36, 3.28, 8.89], [3.68, 10.11, 8.85], [1.47, 5.22, 10.29], [2.26, 7.92, 10.06], [5.11, 7.92, 10.06], [5.89, 5.22, 10.29], [0.0, 9.18, 10.6], [3.68, 3.78, 10.82], [7.36, 3.82, 10.76], [3.68, 9.24, 10.47], [5.91, 2.67, 11.11], [5.1, 0.05, 11.13], [2.25, 0.04, 11.13], [1.45, 2.67, 11.11], [5.52, 6.51, 12.52], [1.84, 6.51, 12.52], [5.52, 1.3, 12.52], [1.84, 1.3, 12.52], [0.0, 7.81, 12.52], [3.68, 5.21, 12.52], [3.68, 2.01, 12.52], [0.0, 0.59, 12.52], [3.68, 8.4, 12.52], [0.0, 4.61, 12.52], [5.1, 0.0, 13.94], [5.94, 2.6, 13.94], [1.42, 2.6, 13.94], [2.26, 0.0, 13.94], [3.68, 3.9, 14.36], [0.0, 9.11, 14.36], [3.68, 9.11, 14.36], [0.0, 3.9, 14.36], [2.26, 7.81, 14.78], [1.42, 5.21, 14.78], [5.94, 5.21, 14.78], [5.1, 7.81, 14.78], [1.84, 1.3, 16.2], [5.52, 1.3, 16.2], [1.84, 6.51, 16.2], [5.52, 6.51, 16.2], [3.68, 2.6, 16.2], [0.0, 0.0, 16.2], [0.0, 7.21, 16.2], [3.68, 5.8, 16.2], [0.0, 3.2, 16.2], [3.68, 9.82, 16.2], [1.42, 5.21, 17.62], [2.26, 7.81, 17.62], [5.1, 7.81, 17.62], [5.94, 5.21, 17.62], [0.0, 9.11, 18.04], [3.68, 3.9, 18.04], [0.0, 3.9, 18.04], [3.68, 9.11, 18.04], [5.94, 2.6, 18.46], [5.1, 0.0, 18.46], [2.26, 0.0, 18.46], [1.42, 2.6, 18.46], [5.48, 6.63, 19.82], [1.88, 6.63, 19.82], [5.52, 1.25, 19.86], [1.86, 1.26, 19.86], [7.36, 7.87, 19.91], [3.68, 5.28, 19.78], [3.68, 2.05, 19.85], [0.0, 0.63, 19.85], [3.68, 8.46, 19.89], [0.0, 4.67, 19.87], [5.1, 0.03, 21.28], [5.94, 2.63, 21.29], [1.42, 2.63, 21.28], [2.26, 0.03, 21.28], [3.68, 3.85, 21.5], [0.0, 9.15, 21.86], [3.68, 9.25, 22.0], [7.36, 3.83, 21.65], [2.25, 7.94, 22.38], [1.55, 5.24, 22.0], [5.82, 5.24, 21.99], [5.11, 7.94, 22.39], [1.89, 1.4, 23.48], [5.47, 1.4, 23.48], [1.77, 6.36, 23.44], [5.6, 6.36, 23.44], [3.68, 2.82, 23.4], [0.0, 0.36, 23.28], [0.0, 7.19, 23.55], [3.68, 6.16, 23.8], [0.0, 3.62, 23.53], [3.68, 10.17, 23.57], [1.47, 5.43, 25.08], [5.9, 5.43, 25.08], [3.68, 3.91, 25.28], [0.0, 3.79, 25.51], [5.86, 2.7, 25.49], [1.51, 2.7, 25.49], [0.0, 9.14, 45.06], [5.53, 7.85, 45.25], [5.53, 0.01, 45.24], [5.52, 1.33, 43.3], [0.0, 10.41, 43.2], [0.0, 7.86, 43.2], [0.0, 9.14, 41.22], [5.52, 7.8, 41.24], [5.52, 0.06, 41.24], [5.52, 1.33, 39.25], [0.0, 10.41, 39.25], [0.0, 7.87, 39.25], [0.0, 9.14, 37.26], [5.52, 7.8, 37.26], [5.52, 0.06, 37.26], [5.52, 1.33, 35.27], [0.0, 10.41, 35.27], [0.0, 7.87, 35.27], [0.0, 9.14, 33.28], [5.52, 7.8, 33.28], [5.52, 0.06, 33.28], [5.51, 1.3, 31.32], [0.0, 10.4, 31.27], [0.0, 7.88, 31.25], [0.0, 9.13, 29.21], [5.52, 7.79, 29.27], [5.52, 0.05, 29.31], [5.52, 1.32, 27.41], [0.0, 0.07, 27.29], [0.0, 7.76, 27.28], [0.0, 3.93, 45.06], [5.53, 2.64, 45.25], [5.53, 5.22, 45.24], [5.52, 6.53, 43.3], [0.0, 5.2, 43.2], [0.0, 2.66, 43.2], [0.0, 3.93, 41.22], [5.52, 2.59, 41.24], [5.52, 5.27, 41.24], [5.52, 6.54, 39.25], [0.0, 5.2, 39.25], [0.0, 2.66, 39.25], [0.0, 3.93, 37.26], [5.52, 2.6, 37.26], [5.52, 5.27, 37.26], [5.52, 6.54, 35.27], [0.0, 5.2, 35.27], [0.0, 2.66, 35.27], [0.0, 3.93, 33.28], [5.52, 2.6, 33.28], [5.52, 5.27, 33.28], [5.52, 6.57, 31.3], [0.0, 5.22, 31.29], [0.0, 2.65, 31.31], [0.0, 3.91, 29.43], [5.51, 2.6, 29.34], [5.56, 5.26, 29.23], [5.52, 6.55, 27.32], [0.0, 5.04, 27.18], [0.0, 2.73, 27.48], [3.69, 9.14, 45.06], [1.85, 7.85, 45.25], [1.85, 0.01, 45.24], [1.84, 1.33, 43.3], [3.68, 10.41, 43.2], [3.68, 7.86, 43.2], [3.68, 9.14, 41.22], [1.84, 7.8, 41.24], [1.84, 0.06, 41.24], [1.84, 1.33, 39.25], [3.68, 10.41, 39.25], [3.68, 7.87, 39.25], [3.68, 9.14, 37.26], [1.84, 7.8, 37.26], [1.84, 0.06, 37.26], [1.84, 1.33, 35.27], [3.68, 10.41, 35.27], [3.68, 7.87, 35.27], [3.68, 9.14, 33.28], [1.84, 7.8, 33.28], [1.84, 0.06, 33.28], [1.85, 1.3, 31.32], [3.68, 10.39, 31.27], [3.68, 7.88, 31.26], [3.68, 9.14, 29.19], [1.85, 7.79, 29.27], [1.85, 0.05, 29.31], [1.85, 1.32, 27.4], [3.68, 0.06, 27.25], [3.69, 7.81, 27.22], [3.69, 3.93, 45.06], [1.85, 2.64, 45.25], [1.85, 5.22, 45.24], [1.84, 6.53, 43.3], [3.68, 5.2, 43.2], [3.68, 2.66, 43.2], [3.68, 3.93, 41.22], [1.84, 2.59, 41.24], [1.84, 5.27, 41.24], [1.84, 6.54, 39.25], [3.68, 5.2, 39.25], [3.68, 2.66, 39.25], [3.68, 3.93, 37.26], [1.84, 2.6, 37.26], [1.84, 5.27, 37.26], [1.84, 6.54, 35.27], [3.68, 5.2, 35.27], [3.68, 2.66, 35.27], [3.68, 3.93, 33.28], [1.84, 2.6, 33.28], [1.84, 5.27, 33.28], [1.85, 6.57, 31.3], [3.68, 5.21, 31.24], [3.68, 2.67, 31.29], [3.68, 3.94, 29.29], [1.86, 2.6, 29.34], [1.81, 5.26, 29.23], [1.85, 6.55, 27.32], [3.69, 5.21, 27.2], [3.68, 2.69, 27.3]], "relaxed_positions_A": [[5.86, 2.85, 6.6], [1.5, 2.85, 6.59], [3.67, 3.96, 7.1], [7.36, 3.8, 7.09], [1.37, 5.4, 7.35], [6.0, 5.41, 7.35], [1.88, 1.3, 8.71], [5.48, 1.3, 8.72], [1.76, 6.42, 8.9], [5.6, 6.42, 8.9], [3.68, 2.78, 8.86], [7.36, 0.31, 9.04], [0.0, 7.27, 8.82], [3.68, 6.17, 8.51], [7.36, 3.28, 8.89], [3.68, 10.11, 8.85], [1.47, 5.22, 10.29], [2.26, 7.92, 10.06], [5.11, 7.92, 10.06], [5.89, 5.22, 10.29], [0.0, 9.18, 10.6], [3.68, 3.78, 10.82], [7.36, 3.82, 10.76], [3.68, 9.24, 10.47], [5.91, 2.67, 11.11], [5.1, 0.05, 11.13], [2.25, 0.04, 11.13], [1.45, 2.67, 11.11], [5.52, 6.51, 12.52], [1.84, 6.51, 12.52], [5.52, 1.3, 12.52], [1.84, 1.3, 12.52], [0.0, 7.81, 12.52], [3.68, 5.21, 12.52], [3.68, 2.01, 12.52], [0.0, 0.59, 12.52], [3.68, 8.4, 12.52], [0.0, 4.61, 12.52], [5.1, 0.0, 13.94], [5.94, 2.6, 13.94], [1.42, 2.6, 13.94], [2.26, 0.0, 13.94], [3.68, 3.9, 14.36], [0.0, 9.11, 14.36], [3.68, 9.11, 14.36], [0.0, 3.9, 14.36], [2.26, 7.81, 14.78], [1.42, 5.21, 14.78], [5.94, 5.21, 14.78], [5.1, 7.81, 14.78], [1.84, 1.3, 16.2], [5.52, 1.3, 16.2], [1.84, 6.51, 16.2], [5.52, 6.51, 16.2], [3.68, 2.6, 16.2], [0.0, 0.0, 16.2], [0.0, 7.21, 16.2], [3.68, 5.8, 16.2], [0.0, 3.2, 16.2], [3.68, 9.82, 16.2], [1.42, 5.21, 17.62], [2.26, 7.81, 17.62], [5.1, 7.81, 17.62], [5.94, 5.21, 17.62], [0.0, 9.11, 18.04], [3.68, 3.9, 18.04], [0.0, 3.9, 18.04], [3.68, 9.11, 18.04], [5.94, 2.6, 18.46], [5.1, 0.0, 18.46], [2.26, 0.0, 18.46], [1.42, 2.6, 18.46], [5.48, 6.63, 19.81], [1.88, 6.63, 19.81], [5.52, 1.25, 19.86], [1.86, 1.26, 19.86], [7.36, 7.87, 19.93], [3.68, 5.28, 19.8], [3.68, 2.04, 19.87], [0.0, 0.63, 19.85], [3.68, 8.46, 19.9], [-0.0, 4.66, 19.88], [5.11, 0.03, 21.28], [5.94, 2.63, 21.29], [1.42, 2.63, 21.29], [2.25, 0.03, 21.28], [3.68, 3.86, 21.5], [0.0, 9.17, 21.87], [3.68, 9.26, 22.0], [7.36, 3.83, 21.65], [2.26, 7.94, 22.4], [1.54, 5.24, 22.02], [5.82, 5.24, 22.02], [5.11, 7.94, 22.4], [1.88, 1.4, 23.47], [5.48, 1.4, 23.47], [1.77, 6.38, 23.45], [5.59, 6.38, 23.45], [3.68, 2.83, 23.41], [-0.0, 0.36, 23.32], [0.0, 7.19, 23.55], [3.68, 6.14, 23.83], [0.0, 3.62, 23.54], [3.68, 10.17, 23.57], [1.46, 5.44, 25.1], [5.9, 5.44, 25.1], [3.68, 3.91, 25.28], [0.0, 3.78, 25.5], [5.85, 2.7, 25.51], [1.51, 2.7, 25.51], [0.0, 9.12, 45.04], [5.53, 7.83, 45.23], [5.53, -0.0, 45.22], [5.52, 1.32, 43.28], [0.0, 10.4, 43.19], [0.0, 7.85, 43.19], [0.0, 9.12, 41.2], [5.52, 7.79, 41.23], [5.52, 0.05, 41.23], [5.52, 1.32, 39.23], [0.0, 10.4, 39.23], [0.0, 7.86, 39.23], [0.0, 9.13, 37.24], [5.52, 7.79, 37.24], [5.52, 0.05, 37.24], [5.52, 1.32, 35.25], [0.0, 10.4, 35.25], [0.0, 7.86, 35.25], [0.0, 9.13, 33.26], [5.52, 7.79, 33.26], [5.52, 0.05, 33.26], [5.51, 1.29, 31.29], [0.0, 10.39, 31.27], [0.0, 7.86, 31.25], [0.0, 9.12, 29.2], [5.51, 7.78, 29.27], [5.52, 0.03, 29.32], [5.52, 1.31, 27.39], [0.0, 0.04, 27.32], [0.0, 7.73, 27.3], [0.0, 3.92, 45.04], [5.53, 2.63, 45.23], [5.53, 5.2, 45.22], [5.52, 6.52, 43.28], [0.0, 5.19, 43.19], [0.0, 2.65, 43.19], [0.0, 3.92, 41.2], [5.52, 2.58, 41.23], [5.52, 5.26, 41.23], [5.52, 6.52, 39.23], [0.0, 5.19, 39.23], [0.0, 2.65, 39.23], [0.0, 3.92, 37.24], [5.52, 2.59, 37.24], [5.52, 5.25, 37.24], [5.52, 6.52, 35.25], [0.0, 5.19, 35.25], [0.0, 2.65, 35.25], [0.0, 3.92, 33.26], [5.52, 2.59, 33.26], [5.52, 5.25, 33.26], [5.52, 6.55, 31.27], [0.0, 5.21, 31.3], [0.0, 2.64, 31.31], [0.0, 3.9, 29.42], [5.5, 2.59, 29.35], [5.56, 5.25, 29.24], [5.52, 6.53, 27.3], [0.0, 5.01, 27.19], [0.0, 2.69, 27.52], [3.69, 9.12, 45.04], [1.84, 7.83, 45.23], [1.85, -0.0, 45.22], [1.84, 1.32, 43.28], [3.68, 10.4, 43.19], [3.68, 7.85, 43.19], [3.68, 9.12, 41.2], [1.84, 7.79, 41.23], [1.84, 0.05, 41.23], [1.84, 1.32, 39.23], [3.68, 10.4, 39.23], [3.68, 7.86, 39.23], [3.68, 9.13, 37.24], [1.84, 7.79, 37.24], [1.84, 0.05, 37.24], [1.84, 1.32, 35.25], [3.68, 10.4, 35.25], [3.68, 7.86, 35.25], [3.68, 9.13, 33.26], [1.84, 7.79, 33.26], [1.84, 0.05, 33.26], [1.85, 1.29, 31.29], [3.68, 10.38, 31.27], [3.68, 7.86, 31.26], [3.68, 9.12, 29.18], [1.86, 7.78, 29.27], [1.84, 0.03, 29.32], [1.84, 1.31, 27.39], [3.68, 0.05, 27.29], [3.68, 7.79, 27.22], [3.69, 3.92, 45.04], [1.84, 2.63, 45.23], [1.85, 5.2, 45.22], [1.84, 6.52, 43.28], [3.68, 5.19, 43.19], [3.68, 2.65, 43.19], [3.68, 3.92, 41.2], [1.84, 2.58, 41.23], [1.84, 5.26, 41.23], [1.84, 6.52, 39.23], [3.68, 5.19, 39.23], [3.68, 2.65, 39.23], [3.68, 3.92, 37.24], [1.84, 2.59, 37.24], [1.84, 5.25, 37.24], [1.84, 6.52, 35.25], [3.68, 5.19, 35.25], [3.68, 2.65, 35.25], [3.68, 3.92, 33.26], [1.84, 2.59, 33.26], [1.84, 5.25, 33.26], [1.85, 6.55, 31.27], [3.68, 5.2, 31.24], [3.68, 2.66, 31.3], [3.68, 3.93, 29.28], [1.87, 2.59, 29.35], [1.81, 5.25, 29.24], [1.85, 6.53, 27.3], [3.68, 5.19, 27.23], [3.68, 2.67, 27.32]], "largest_force_eV_per_A": 0.069}, "notes_on_the_results": {"warnings": ["Ca₂Ta₂O₇'s bare levels, and so the dipole, are those of its partly filled plane, and may be far from a real surface's. So may the line-up, where the crystals hardly bond.", "In the slab of CaF₂, the elements' potentials have shifted from the bulk's by amounts that differ by 0.39 eV, and their mean places its edges."]}, "run_times": ["structure search with the learned potential PET-MAD and D3 (230 atoms): 500 s on 16 vCPUs (AMD EPYC).", "r²SCAN+rVV10 potentials and edges of a bulk crystal in our DFT code, 2 runs (3 to 22 atoms): 8 to 9 s each on 16 vCPUs (AMD EPYC, Intel Xeon).", "HSE06 band edges of a bulk crystal in our DFT code (22 atoms): 15 s on 60 vCPUs (Intel Xeon).", "HSE06 band edges of a bulk crystal in our DFT code (3 atoms): 5 s on 16 vCPUs (Intel Xeon).", "r²SCAN+rVV10 relaxation of a slab in our DFT code, 3 runs (110 to 230 atoms): 95 to 686 s each on 16 vCPUs (AMD EPYC).", "r²SCAN+rVV10 single point of a slab in our DFT code, 3 runs (110 to 230 atoms): 76 to 357 s each on 16 vCPUs (AMD EPYC)."]}